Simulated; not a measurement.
{"material": "P6₃/mmc TaS₂(0001) on P4bm Ba₂TiSi₂O₈(100)", "family": "metals on semiconductors and insulators", "design": {"substrate": "Ba2TiSi2O8", "film": "TaS2", "fit": 1}, "method": "One abrupt interface between two stoichiometric slabs in vacuum, at 0 K, with the film strained to the substrate. Indices are on the axes of each space group's standard setting. Each crystal was relaxed beforehand in r²SCAN+rVV10 in VASP. The learned potential PET-MAD ranked its faces and endings, and with D3 chose the arrangement, and but for magnetic metals and some other magnets set the film's thinning and inner displacements and each slab's far face, which DFT holds as they are. r²SCAN+rVV10 in our DFT code (PAW, 480 eV, dipole correction) relaxed up to 6 Å on each side of the interface, and the same atoms of each slab alone, for up to three pairs of endings. The values are those of the pair with the highest work of separation less the cost of its two cuts, which is the potential's less what the bare slabs gain in DFT. Band edges are those of the unstrained bulk crystals in HSE06, plus any spin–orbit shift from r²SCAN in VASP, lined up by the atoms' potentials in each slab's middle, and followed to the interface along any field there.", "check_against_measurements": {"summary": "The barriers were compared with published measurements on 249 pairs, whatever face was measured and with a pair's two barriers related by its measured gap, and were 0.45 eV off for electrons and 0.53 for holes (root mean square), with the largest misses on wide gaps. Their differences between two substrates under one metal beat predicting none, though for electrons only narrowly without the gaps of over 5 eV, but those between two metals on one substrate didn't: they were 0.44 eV off against 0.38, though 70% of those measured at 0.2 eV or more had the right sign. The works were compared with those of 62 pairs, mostly from liquid drops on ceramics or glass and then raised by 28% (the median by which the solid metals' calculated surface energies exceed their liquids' measured surface tensions), and were 0.76 J/m² too high on average, most of all on nitrides, SiC and diamond, and their differences were worse than predicting none (1.04 against 0.54 J/m²). The dipole is unchecked. Where two metals' barriers were calculated to differ by 0.65 eV or more, the measured difference was typically a third of that, so a ranking of metals is the calculation's, and may not hold in real contacts. The 25 electron barriers that were calculated at 0.6 eV or less, with 1.5 eV or more for holes, were 0.5 eV too low on average. About a fifth of the library was added after this comparison: most of its magnets, ordered alloys and semimetals, every crystal of over 24 atoms, and those with Pr, Nd or a noble gas. Eleven electron barriers with those metals, seven of them Cr's, were then 0.77 eV off, or 0.43 without Cr on BN, which was 2.2 eV too low. Three more were stopped unfinished.", "properties": {"electron barrier": {"bar": "missed, with an error in a change of substrate of 0.63 eV, against a bar of 0.40 and 1.31 for predicting no change", "least_change_taken_as_resolved": "0.65 eV"}, "hole barrier": {"bar": "missed, with an error in a change of substrate of 0.80 eV, against a bar of 0.40 and 1.71 for predicting no change", "least_change_taken_as_resolved": "0.8 eV"}}, "failed": {"a barrier's change between two metals on one substrate": "an error of 0.44 eV, against a bar of 0.40 and 0.38 for predicting no change", "work of separation": "an error in a change of 1.04 J/m², against a bar of 0.45 and 0.54 for predicting no change"}}, "known_limit": "Against measurements of liquid metals on crystals with a gap, this method's works of separation did worse than predicting no change. They are those of ideal, clean faces, and can be many times the measured ones, above all on diamond, SiC and nitrides.", "warnings": ["Only those faces of Ba₂TiSi₂O₈ that have small cells were tried, so it may have one of lower energy.", "Nothing tests how far the two crystals would react in time, or whether this interface could be grown. Other faces, endings or oxygen contents can give very different values."], "substrate": {"formula": "Ba2TiSi2O8", "space_group": "P4bm", "lattice_lengths_A": [8.534, 8.534, 5.156], "face": "(100)", "cells_in_the_ending": 1, "outer_planes_before_relaxing": "O, Ba at 1.0 Å, SiO at 1.4 Å, O at 1.8 Å", "on_the_relaxed_bare_face": "each element's outermost atom lies at a depth of 0.0 Å for O, 0.8 Å for Ba, 1.2 Å for Si and 2.6 Å for Ti", "hse06_gap_eV": 5.86, "r2scan_rvv10_gap_without_spin_orbit_coupling_eV": 4.41, "spin_orbit_coupling_included": true, "bare_ionisation_energy_eV": 7.6, "bare_electron_affinity_eV": 1.73}, "film": {"formula": "TaS2", "space_group": "P6_3/mmc", "lattice_lengths_A": [3.322, 3.322, 12.152], "face": "(0001)", "cells_in_the_ending": 1, "outer_planes_before_relaxing": "S, Ta at 1.6 Å", "on_the_relaxed_bare_face": "each element's outermost atom lies at a depth of 0.0 Å for S and 1.5 Å for Ta", "note": "The lattice lengths are the unstrained crystal's, and the bare levels the strained film's.", "bare_work_function_eV": 6.13}, "fit": "9 cells of TaS₂(0001) on 2 of Ba₂TiSi₂O₈(100), with [11-20] along [01-1], in 88.0 Å² and 184 atoms; the film is strained by +3.5% and −1.1% in the plane and −1.1% along its normal", "values": {"electron_barrier_eV": 2.18, "hole_barrier_eV": 3.68, "work_of_separation_J_per_m2": 0.41, "shortest_distance_across_A": 1.68, "interface_dipole_eV": 2.21}, "standard_errors": {}, "definitions": {"electron_barrier_eV": "The substrate's conduction edge less the Fermi level.", "hole_barrier_eV": "The Fermi level less the substrate's valence edge.", "work_of_separation_J_per_m2": "The energy to part the interface into two relaxed slabs, with the film still strained.", "shortest_distance_across_A": "The shortest distance between an atom of the substrate and one of the film.", "interface_dipole_eV": "How far joining raises the film's levels against the substrate's, from where a common vacuum level puts them."}, "search": ["the learned potential PET-MAD, with D3's dispersion, relaxed 32 placings, and has a work of separation of 0.45 J/m² for this one", "Ba₂TiSi₂O₈ ends, before relaxing and in one cell of its face, in O, Ba at 1.0 Å, SiO at 1.4 Å, O at 1.8 Å", "TaS₂ ends, before relaxing and in one cell of its face, in S, Ta at 1.6 Å"], "other_endings": [], "bonding": "shortest distance across 1.68 Å (S–O, the film's atom first); contacts within 1.17 times their covalent radii and 0.7 Å of both atoms' shortest: S–O 1.1 per nm² at 1.68 Å, S–Ba 5.7 per nm² at 3.06–3.45 Å", "structure": {"cell_A": [[5.156, 8.534, 0.0], [-5.156, 8.534, 0.0], [0.0, 0.0, 46.08]], "symbols": "O Ba Si O O Ti O O O O Si Ba O O Ba Si O O Ti O O O O Si Ba O O Ba Si O O Ti O O O O Si Ba O O Ba Si O O Ti O O O O Si Ba O O Ba Si O O Ti O O O O Si Ba O O Ba Si O O Ti O O O O Si Ba O O Ba Si O O Ti O O O O Si Ba O O Ba Si O O Ti O O O O Si Ba O O Ba Si O O Ti O O O O Si Ba O O Ba Si O O Ti O O O O Si Ba O S Ta S S Ta S S Ta S S Ta S S Ta S S Ta S S Ta S S Ta S S Ta S S Ta S S Ta S S Ta S S Ta S S Ta S S Ta S S Ta S S Ta S S Ta S", "substrate_atoms": 130, "positions_from_the_learned_potential_A": [[-2.17, 13.29, 6.66], [-0.14, 12.03, 7.4], [2.45, 5.61, 7.89], [0.86, 5.6, 8.09], [3.02, 7.14, 8.17], [-2.57, 8.61, 9.24], [-4.22, 8.64, 9.53], [-2.07, 13.23, 9.23], [-2.0, 10.5, 9.24], [0.94, 3.3, 10.01], [-2.62, 11.86, 10.0], [0.02, 14.41, 10.49], [3.29, 7.96, 10.86], [-1.98, 11.98, 11.51], [0.01, 10.12, 11.81], [2.62, 7.44, 12.27], [1.04, 7.46, 12.32], [3.33, 6.03, 12.65], [-2.39, 12.8, 13.31], [1.06, 4.27, 13.31], [-1.91, 8.53, 13.31], [-1.83, 11.04, 13.97], [-4.1, 9.61, 14.38], [-2.51, 9.63, 14.4], [-0.01, 15.59, 14.79], [-1.83, 13.46, 15.08], [-1.83, 9.19, 15.81], [-0.01, 11.32, 16.1], [2.64, 5.36, 16.49], [1.05, 5.34, 16.51], [3.33, 6.77, 16.92], [-2.39, 8.53, 17.58], [-4.09, 8.53, 17.58], [-1.91, 12.8, 17.58], [-1.83, 10.3, 18.24], [1.05, 3.19, 18.65], [-2.51, 11.71, 18.67], [-0.01, 14.28, 19.06], [3.33, 7.88, 19.34], [-1.83, 12.14, 20.08], [-0.01, 10.01, 20.37], [2.64, 7.44, 20.75], [1.05, 7.46, 20.77], [3.33, 6.03, 21.19], [-2.39, 12.8, 21.85], [1.06, 4.27, 21.85], [-1.91, 8.53, 21.85], [-1.83, 11.04, 22.5], [-4.11, 9.61, 22.85], [-2.53, 9.63, 22.9], [0.06, 15.47, 23.33], [-1.96, 13.73, 23.56], [-1.88, 9.08, 24.3], [0.05, 11.11, 24.8], [2.54, 5.22, 25.04], [0.95, 5.3, 25.06], [3.15, 6.55, 25.88], [-2.56, 8.46, 25.94], [-4.22, 8.37, 25.69], [-2.15, 12.27, 25.63], [-2.07, 9.99, 26.92], [0.81, 2.85, 26.9], [-2.76, 11.48, 27.04], [-0.25, 13.91, 27.72], [-2.34, 12.59, 28.1], [-2.17, 4.75, 6.66], [-0.14, 3.49, 7.4], [-2.71, 5.61, 7.89], [0.86, 14.14, 8.09], [-2.14, 7.14, 8.17], [2.59, 8.61, 9.24], [0.94, 8.64, 9.53], [-2.07, 4.7, 9.23], [3.16, 10.5, 9.24], [0.94, 11.83, 10.01], [2.53, 11.86, 10.0], [0.02, 5.88, 10.49], [-1.87, 7.96, 10.86], [-1.98, 3.44, 11.51], [0.01, 1.59, 11.81], [-2.54, 7.44, 12.27], [-4.11, 7.46, 12.32], [-1.83, 6.03, 12.65], [-2.39, 4.27, 13.31], [1.06, 12.8, 13.31], [3.25, 8.53, 13.31], [3.33, 11.04, 13.97], [1.05, 9.61, 14.38], [2.64, 9.63, 14.4], [-0.01, 7.06, 14.79], [-1.83, 4.93, 15.08], [3.33, 9.19, 15.81], [-0.01, 2.79, 16.1], [-2.51, 5.36, 16.49], [1.05, 13.88, 16.51], [-1.83, 6.77, 16.92], [2.76, 8.53, 17.58], [1.06, 8.53, 17.58], [-1.91, 4.27, 17.58], [3.33, 10.3, 18.24], [1.05, 11.73, 18.65], [2.64, 11.71, 18.67], [-0.01, 5.75, 19.06], [-1.83, 7.88, 19.34], [-1.83, 3.61, 20.08], [-0.01, 1.48, 20.37], [-2.51, 7.44, 20.75], [-4.1, 7.46, 20.77], [-1.83, 6.03, 21.19], [-2.39, 4.27, 21.85], [1.06, 12.8, 21.85], [3.25, 8.53, 21.85], [3.33, 11.04, 22.5], [1.04, 9.62, 22.87], [2.62, 9.63, 22.89], [-0.01, 6.97, 23.31], [-1.92, 4.98, 23.75], [3.28, 9.13, 24.32], [-0.02, 2.77, 24.54], [-2.58, 5.21, 25.24], [0.99, 13.73, 25.18], [-1.96, 6.6, 25.91], [2.61, 8.46, 25.93], [0.96, 8.44, 25.68], [-1.99, 3.96, 26.23], [3.0, 9.94, 27.02], [0.9, 11.63, 27.29], [2.46, 11.44, 27.37], [0.24, 5.18, 27.68], [-2.0, 3.54, 28.77], [-0.52, 10.0, 39.42], [-2.24, 10.93, 37.87], [-0.52, 9.99, 36.34], [-0.52, 12.0, 33.42], [-2.24, 11.07, 31.88], [-0.53, 12.02, 30.34], [1.2, 7.15, 39.42], [-0.52, 8.08, 37.87], [1.2, 7.15, 36.34], [1.2, 9.17, 33.41], [-0.53, 8.29, 31.89], [1.2, 9.15, 30.29], [-2.24, 12.84, 39.42], [1.2, 5.24, 37.87], [-2.24, 12.84, 36.34], [2.92, 6.33, 33.4], [1.21, 5.38, 31.9], [2.91, 6.33, 30.32], [1.2, 12.84, 39.42], [-0.52, 13.77, 37.87], [1.2, 12.84, 36.34], [1.2, 14.86, 33.4], [-0.53, 13.91, 31.89], [1.21, 14.87, 30.32], [2.92, 10.0, 39.42], [1.2, 10.93, 37.87], [2.92, 9.99, 36.34], [2.91, 11.99, 33.25], [1.11, 11.02, 31.84], [2.96, 11.98, 30.44], [-0.52, 15.68, 39.42], [2.92, 8.08, 37.87], [-0.52, 15.68, 36.34], [4.65, 9.14, 33.43], [2.92, 8.24, 31.87], [4.65, 9.14, 30.31], [-2.24, 7.15, 39.42], [-3.96, 8.08, 37.87], [-2.24, 7.15, 36.34], [-2.24, 9.17, 33.44], [-3.94, 8.26, 31.88], [-2.24, 9.18, 30.32], [-0.52, 4.31, 39.42], [-2.24, 5.24, 37.87], [-0.52, 4.3, 36.34], [-0.52, 6.34, 33.41], [-2.24, 5.46, 31.87], [-0.53, 6.37, 30.36], [-3.96, 10.0, 39.42], [-0.52, 2.39, 37.87], [-3.96, 9.99, 36.34], [1.21, 3.47, 33.44], [-0.42, 2.48, 31.89], [1.19, 3.48, 30.37]], "relaxed_positions_A": [[-2.17, 13.29, 6.66], [-0.14, 12.03, 7.4], [2.45, 5.61, 7.89], [0.86, 5.6, 8.09], [3.02, 7.14, 8.17], [-2.57, 8.61, 9.24], [-4.22, 8.64, 9.53], [-2.07, 13.23, 9.23], [-2.0, 10.5, 9.24], [0.94, 3.3, 10.01], [-2.62, 11.86, 10.0], [0.02, 14.41, 10.49], [3.29, 7.96, 10.86], [-1.98, 11.98, 11.51], [0.01, 10.12, 11.81], [2.62, 7.44, 12.27], [1.04, 7.46, 12.32], [3.33, 6.03, 12.65], [-2.39, 12.8, 13.31], [1.06, 4.27, 13.31], [-1.91, 8.53, 13.31], [-1.83, 11.04, 13.97], [-4.1, 9.61, 14.38], [-2.51, 9.63, 14.4], [-0.01, 15.59, 14.79], [-1.83, 13.46, 15.08], [-1.83, 9.19, 15.81], [-0.01, 11.32, 16.1], [2.64, 5.36, 16.49], [1.05, 5.34, 16.51], [3.33, 6.77, 16.92], [-2.39, 8.53, 17.58], [-4.09, 8.53, 17.58], [-1.91, 12.8, 17.58], [-1.83, 10.3, 18.24], [1.05, 3.19, 18.65], [-2.51, 11.71, 18.67], [-0.01, 14.28, 19.06], [3.33, 7.88, 19.34], [-1.83, 12.14, 20.08], [-0.01, 10.01, 20.37], [2.64, 7.44, 20.75], [1.05, 7.46, 20.77], [3.33, 6.03, 21.19], [-2.39, 12.8, 21.85], [1.06, 4.27, 21.85], [-1.91, 8.53, 21.85], [-1.83, 11.04, 22.5], [-4.12, 9.61, 22.85], [-2.53, 9.63, 22.9], [0.05, 15.49, 23.34], [-1.94, 13.71, 23.55], [-1.88, 9.08, 24.3], [0.04, 11.08, 24.83], [2.54, 5.21, 25.02], [0.94, 5.3, 25.04], [3.16, 6.54, 25.85], [-2.56, 8.45, 25.94], [-4.21, 8.36, 25.66], [-2.17, 12.26, 25.61], [-2.07, 9.99, 26.91], [0.79, 2.86, 26.9], [-2.78, 11.48, 27.04], [-0.25, 13.88, 27.69], [-2.36, 12.61, 28.08], [-2.17, 4.75, 6.66], [-0.14, 3.49, 7.4], [-2.71, 5.61, 7.89], [0.86, 14.14, 8.09], [-2.14, 7.14, 8.17], [2.59, 8.61, 9.24], [0.94, 8.64, 9.53], [-2.07, 4.7, 9.23], [3.16, 10.5, 9.24], [0.94, 11.83, 10.01], [2.53, 11.86, 10.0], [0.02, 5.88, 10.49], [-1.87, 7.96, 10.86], [-1.98, 3.44, 11.51], [0.01, 1.59, 11.81], [-2.54, 7.44, 12.27], [-4.11, 7.46, 12.32], [-1.83, 6.03, 12.65], [-2.39, 4.27, 13.31], [1.06, 12.8, 13.31], [3.25, 8.53, 13.31], [3.33, 11.04, 13.97], [1.05, 9.61, 14.38], [2.64, 9.63, 14.4], [-0.01, 7.06, 14.79], [-1.83, 4.93, 15.08], [3.33, 9.19, 15.81], [-0.01, 2.79, 16.1], [-2.51, 5.36, 16.49], [1.05, 13.88, 16.51], [-1.83, 6.77, 16.92], [2.76, 8.53, 17.58], [1.06, 8.53, 17.58], [-1.91, 4.27, 17.58], [3.33, 10.3, 18.24], [1.05, 11.73, 18.65], [2.64, 11.71, 18.67], [-0.01, 5.75, 19.06], [-1.83, 7.88, 19.34], [-1.83, 3.61, 20.08], [-0.01, 1.48, 20.37], [-2.51, 7.44, 20.75], [-4.1, 7.46, 20.77], [-1.83, 6.03, 21.19], [-2.39, 4.27, 21.85], [1.06, 12.8, 21.85], [3.25, 8.53, 21.85], [3.33, 11.04, 22.5], [1.04, 9.61, 22.87], [2.62, 9.63, 22.89], [-0.02, 6.99, 23.32], [-1.92, 4.96, 23.74], [3.28, 9.13, 24.32], [-0.03, 2.78, 24.55], [-2.57, 5.2, 25.24], [0.99, 13.72, 25.18], [-1.95, 6.6, 25.88], [2.64, 8.45, 25.94], [0.98, 8.43, 25.67], [-1.98, 3.97, 26.24], [3.01, 9.95, 27.02], [0.92, 11.62, 27.29], [2.47, 11.45, 27.37], [0.26, 5.21, 27.66], [-2.0, 3.57, 28.78], [-0.56, 9.98, 39.42], [-2.28, 10.91, 37.87], [-0.56, 9.98, 36.34], [-0.57, 12.04, 33.39], [-2.27, 11.0, 31.87], [-0.56, 12.04, 30.34], [1.16, 7.14, 39.42], [-0.56, 8.07, 37.87], [1.16, 7.14, 36.34], [1.17, 9.14, 33.42], [-0.6, 8.32, 31.88], [1.17, 9.13, 30.27], [-2.28, 12.83, 39.42], [1.16, 5.22, 37.87], [-2.27, 12.82, 36.34], [2.89, 6.34, 33.4], [1.19, 5.42, 31.89], [2.87, 6.35, 30.29], [1.16, 12.83, 39.42], [-0.56, 13.76, 37.87], [1.16, 12.82, 36.34], [1.15, 14.88, 33.4], [-0.56, 13.95, 31.87], [1.18, 14.89, 30.3], [2.88, 9.98, 39.42], [1.16, 10.91, 37.87], [2.88, 9.98, 36.34], [2.88, 12.01, 33.18], [1.04, 10.97, 31.84], [2.93, 12.0, 30.44], [-0.56, 15.67, 39.42], [2.88, 8.07, 37.87], [-0.56, 15.67, 36.34], [4.61, 9.12, 33.44], [2.9, 8.27, 31.86], [4.62, 9.14, 30.27], [-2.28, 7.14, 39.42], [-3.99, 8.07, 37.87], [-2.27, 7.14, 36.34], [-2.28, 9.17, 33.45], [-3.95, 8.29, 31.86], [-2.27, 9.18, 30.26], [-0.56, 4.29, 39.42], [-2.28, 5.22, 37.87], [-0.56, 4.29, 36.34], [-0.55, 6.34, 33.41], [-2.29, 5.53, 31.88], [-0.56, 6.38, 30.36], [-3.99, 9.98, 39.42], [-0.56, 2.38, 37.87], [-3.99, 9.98, 36.34], [1.19, 3.51, 33.4], [-0.43, 2.41, 31.87], [1.15, 3.51, 30.36]], "largest_force_eV_per_A": 0.057}, "run_times": ["structure search with the learned potential PET-MAD and D3 (184 atoms): 516 s on 16 vCPUs (AMD EPYC).", "r²SCAN+rVV10 potentials and edges of a bulk crystal in our DFT code (26 atoms): 10 s on 16 vCPUs (AMD EPYC).", "HSE06 band edges of a bulk crystal in our DFT code (26 atoms): 10 s on 60 vCPUs (AMD EPYC).", "r²SCAN+rVV10 relaxation of a slab in our DFT code, 3 runs (54 to 184 atoms): 51 to 797 s each on 16 vCPUs (AMD EPYC).", "r²SCAN+rVV10 single point of a slab in our DFT code, 3 runs (54 to 184 atoms): 34 to 425 s each on 16 vCPUs (AMD EPYC)."]}